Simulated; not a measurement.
{"formula": "CoAl2S4", "space_group": "Fd-3m", "property": "magnetic ordering temperature, exchange couplings and magnons", "method": {"name": "r²SCAN linear response, with a classical Monte Carlo", "program": "The DFT code and UppASD 6.0.2", "known_error": "On insulators it came within a fifth of the measured ordering temperature for 10 of 16 in our first test, but within a quarter for only 3 of 11 in a second, where it gave 0.5 to 5 times the measured one."}, "notes": ["These values belong to the calculated collinear order, which may well not be the real one, and another order would have others.", "The spins are turned slightly, with all the electrons free to relax, and the energy is mapped on E = −Σ J e·e over pairs of unit vectors, so a positive J favours parallel spins.", "The response is on a k-mesh of 32 points, with 292 empty bands and a smearing of 0.05 eV.", "The model leaves out anisotropy, which can hold a collinear order against a small gain.", "The Curie–Weiss temperature is much rougher than an ordering temperature, and can have the wrong sign where couplings compete.", "A coupling's neighbours are the number of such pairs that an atom of its first site has, on average.", "With the same couplings, quantum spins S would have mean-field and Curie–Weiss temperatures (S + 1)/S times as large as these classical ones.", "The remaining notes are on the crystal's structure and ground state.", "r²SCAN can choose the wrong magnetic order, or give one to a crystal that really has none."], "caution": "Some of these results are doubtful; see the notes after them.", "structure": {"origin_choice": 2, "cell": {"a": 9.968}, "sites": [["Co", "8a", 0.125, 0.125, 0.125], ["Al", "16d", 0.5, 0.5, 0.5], ["S", "32e", 0.2582, 0.2582, 0.2582]], "relaxed_in": "r²SCAN", "starting_structure": "a guess, made by putting other elements into another crystal's structure, and relaxing or resizing it with learned potentials"}, "values": {"neel_temperature_K": null, "mean_field_temperature_K": null, "curie_weiss_temperature_K": -178, "model_keeps_the_order": false, "magnon_bandwidth_meV": null, "mean_spins_with_what_they_induce_μB": {"Co": 2.94}, "chief_couplings": [{"pair": "Co–Co", "distance_Å": 4.32, "neighbours": 4, "spins": "half opposed", "J_meV": -1.57}, {"pair": "Co–Co", "distance_Å": 7.05, "neighbours": 12, "spins": "67% opposed", "J_meV": -3.25}, {"pair": "Co–Co", "distance_Å": 8.27, "neighbours": 12, "spins": "half opposed", "J_meV": {"from": -0.09, "to": -0.05}}]}, "ground_state": {"method": "r²SCAN", "program": "dft", "energy_above_hull_meV_per_atom": 0, "magnetic_order": "antiferromagnetic"}, "notes_on_the_results": {"notes": ["In this calculation it is an insulator.", "All of one atom's couplings add up to: Co +11.6 meV. In such a sum each counts as positive where it favours this order. The model fades them out between 7 and 14 Å, and each sum is of the faded ones, though the chief couplings are given whole. Pairs that the crystal's symmetry relates have different couplings in this order, which no Heisenberg model on a rigid lattice would give. The couplings are therefore averaged, and then add up to: Co +13.0 meV. In the model, parallel spins lie 29 meV per spin above this order, with the structure held.", "Cooled in UppASD, the model ends in a spiral or canted state, 0.07 meV per spin below this order. That gain is 1.1% of the cooled state's energy. In that state the Co–Co pairs at 7.05 Å that are opposed in this order have a mean cosine of −0.08, and the Co–Co pairs at 7.05 Å that are parallel in this order have a mean cosine of −0.80. That is for the averaged couplings. With those that were calculated, a small turn lowers this order's energy.", "In a classical Monte Carlo (UppASD) the cooled state orders at 16 K, against 51 K in mean field. Since that state isn't the collinear order that was calculated, neither of its temperatures is given as a value. Couplings from small turns may not hold so far from the calculated order, so they suggest only that turning some spins would lower it. In one direction its order has next to no stiffness, since its layers or chains are hardly coupled or since couplings cancel, and a lone layer or chain of such spins never quite orders. So the Monte Carlo's figure is only an estimate: the temperature at which the order spreads across the finite sample that was simulated, or across one of its layers. Whether and where the real crystal orders would depend on its anisotropy and on quantum fluctuations, which are left out.", "In our tests this response put near neighbours' couplings up to about 4 meV too far in favour of the order that it started from. With couplings as weak as these, that can decide whether the order is stable, and raise its temperature and its magnons' energies and speeds.", "The remaining notes are on the crystal's structure and ground state.", "Without a U, the gap in r²SCAN of a compound with moments on an open d shell can be several times too narrow."]}, "run_times": {"this_property": ["r²SCAN single point (28 atoms, 36 k-points, spin-polarised, light settings): 7 s on 16 vCPUs (AMD EPYC).", "r²SCAN single point with exchange couplings (28 atoms, 32 k-points, spin-polarised): 3.2 min on 16 vCPUs (AMD EPYC).", "UppASD, classical Heisenberg Monte Carlo temperature scan with the model's ground state (4 spins and 172 couplings per cell, supercells of some thousands of spins): 80 s on 16 vCPUs (AMD EPYC).", "Together these used 75 vCPU-minutes."]}}